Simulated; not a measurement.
{"material": "Fm-3m ScS(100) on I-4 ZnIn₂Se₄(100)", "family": "metals on semiconductors and insulators", "design": {"substrate": "ZnIn2Se4", "film": "ScS", "fit": 1}, "method": "One abrupt interface between two stoichiometric slabs in vacuum, at 0 K, with the film strained to the substrate. Indices are on the axes of each space group's standard setting. Each crystal was relaxed beforehand in r²SCAN+rVV10 in VASP. The learned potential PET-MAD ranked its faces and endings, and with D3 chose the arrangement, and but for magnetic metals and some other magnets set the film's thinning and inner displacements and each slab's far face, which DFT holds as they are. r²SCAN+rVV10 in our DFT code (PAW, 480 eV, dipole correction) relaxed up to 6 Å on each side of the interface, and the same atoms of each slab alone, for up to three pairs of endings. The values are those of the pair with the highest work of separation less the cost of its two cuts, which is the potential's less what the bare slabs gain in DFT. Band edges are those of the unstrained bulk crystals in HSE06, plus any spin–orbit shift from r²SCAN in VASP, lined up by the atoms' potentials in each slab's middle, and followed to the interface along any field there.", "check_against_measurements": {"summary": "The barriers were compared with published measurements on 249 pairs, whatever face was measured and with a pair's two barriers related by its measured gap, and were 0.45 eV off for electrons and 0.53 for holes (root mean square), with the largest misses on wide gaps. Their differences between two substrates under one metal beat predicting none, though for electrons only narrowly without the gaps of over 5 eV, but those between two metals on one substrate didn't: they were 0.44 eV off against 0.38, though 70% of those measured at 0.2 eV or more had the right sign. The works were compared with those of 62 pairs, mostly from liquid drops on ceramics or glass and then raised by 28% (the median by which the solid metals' calculated surface energies exceed their liquids' measured surface tensions), and were 0.76 J/m² too high on average, most of all on nitrides, SiC and diamond, and their differences were worse than predicting none (1.04 against 0.54 J/m²). The dipole is unchecked. Where two metals' barriers were calculated to differ by 0.65 eV or more, the measured difference was typically a third of that, so a ranking of metals is the calculation's, and may not hold in real contacts. The 25 electron barriers that were calculated at 0.6 eV or less, with 1.5 eV or more for holes, were 0.5 eV too low on average. About a fifth of the library was added after this comparison: most of its magnets, ordered alloys and semimetals, every crystal of over 24 atoms, and those with Pr, Nd or a noble gas. Eleven electron barriers with those metals, seven of them Cr's, were then 0.77 eV off, or 0.43 without Cr on BN, which was 2.2 eV too low. Three more were stopped unfinished.", "properties": {"electron barrier": {"bar": "missed, with an error in a change of substrate of 0.63 eV, against a bar of 0.40 and 1.31 for predicting no change", "least_change_taken_as_resolved": "0.65 eV"}, "hole barrier": {"bar": "missed, with an error in a change of substrate of 0.80 eV, against a bar of 0.40 and 1.71 for predicting no change", "least_change_taken_as_resolved": "0.8 eV"}}, "failed": {"a barrier's change between two metals on one substrate": "an error of 0.44 eV, against a bar of 0.40 and 0.38 for predicting no change", "work of separation": "an error in a change of 1.04 J/m², against a bar of 0.45 and 0.54 for predicting no change"}}, "warnings": ["Nothing tests how far the two crystals would react in time, or whether this interface could be grown. Other faces, endings or oxygen contents can give very different values."], "caution": "Some of these results are doubtful; see the notes after them.", "substrate": {"formula": "ZnIn2Se4", "space_group": "I-4", "lattice_lengths_A": [5.704, 5.704, 11.548], "face": "(100)", "cells_in_the_ending": 1, "outer_planes_before_relaxing": "Se₂, ZnIn₂ at 1.6 Å, Se₃ at 3.0 Å (the cut goes through a plane of Se₃, and leaves it partly filled, with Se₂)", "on_the_relaxed_bare_face": "each element's outermost atom lies at a depth of 0.0 Å for Se, 1.3 Å for In and 2.0 Å for Zn", "hse06_gap_eV": 1.82, "r2scan_rvv10_gap_without_spin_orbit_coupling_eV": 1.47, "spin_orbit_coupling_included": true, "bare_ionisation_energy_eV": 6.76, "bare_electron_affinity_eV": 4.95}, "film": {"formula": "ScS", "space_group": "Fm-3m", "lattice_lengths_A": [5.205, 5.205, 5.205], "face": "(100)", "cells_in_the_ending": 1, "outer_planes_before_relaxing": "ScS, ScS at 2.6 Å", "on_the_relaxed_bare_face": "each element's outermost atom lies at a depth of 0.0 Å for S and 0.4 Å for Sc", "note": "The lattice lengths are the unstrained crystal's, and the bare levels the strained film's.", "bare_work_function_eV": 2.85}, "fit": "10 cells of ScS(100) on 2 of ZnIn₂Se₄(100), with [021] along [010], in 131.7 Å² and 212 atoms; the film is strained by −0.8% and −2.0% in the plane and +0.6% along its normal", "values": {"electron_barrier_eV": 0.16, "hole_barrier_eV": 1.65, "work_of_separation_J_per_m2": 0.7, "shortest_distance_across_A": 2.71, "interface_dipole_eV": -2.25}, "standard_errors": {"electron_barrier_eV": 0.2, "hole_barrier_eV": 0.2, "interface_dipole_eV": 0.2}, "definitions": {"electron_barrier_eV": "The substrate's conduction edge less the Fermi level.", "hole_barrier_eV": "The Fermi level less the substrate's valence edge.", "work_of_separation_J_per_m2": "The energy to part the interface into two relaxed slabs, with the film still strained.", "shortest_distance_across_A": "The shortest distance between an atom of the substrate and one of the film.", "interface_dipole_eV": "How far joining raises the film's levels against the substrate's, from where a common vacuum level puts them.", "standard_errors": "Rough allowances for tied endings, a field in a slab, charge in r²SCAN's bands or a semimetal's gap on the k-mesh. They aren't statistical, and leave out the method's own error."}, "search": ["the learned potential PET-MAD, with D3's dispersion, relaxed 32 placings, and has a work of separation of 0.71 J/m² for this one", "ZnIn₂Se₄ ends, before relaxing and in one cell of its face, in Se₂, ZnIn₂ at 1.6 Å, Se₃ at 3.0 Å (the cut goes through a plane of Se₃, and leaves it partly filled, with Se₂)", "ScS ends, before relaxing and in one cell of its face, in ScS, ScS at 2.6 Å"], "other_endings": [], "bonding": "shortest distance across 2.71 Å (Sc–Se, the film's atom first); contacts within 1.17 times their covalent radii and 0.7 Å of both atoms' shortest: Sc–Se 6.1 per nm² at 2.71–2.97 Å, Sc–In 0.8 per nm² at 3.34 Å", "structure": {"cell_A": [[11.409, 0.0, 0.0], [0.0, 11.548, 0.0], [0.0, 0.0, 50.4]], "symbols": "Se Se Zn In In Se Se Se Se Zn In In Se Se Se Se Zn In In Se Se Se Se Zn In In Se Se Se Se Zn In In Se Se Se Se Zn In In Se Se Se Se Zn In In Se Se Se Se Zn In In Se Se Se Se Zn In In Se Se Se Se Zn In In Se Se Se Se Zn In In Se Se Se Se Zn In In Se Se Se Se Zn In In Se Se Se Se Zn In In Se Se Se Se Zn In In Se Se Se Se Zn In In Se Se Sc S Sc S Sc S Sc S Sc S Sc S Sc S Sc S Sc S Sc S Sc S Sc S Sc S Sc S Sc S Sc S Sc S Sc S Sc S Sc S Sc S Sc S Sc S Sc S Sc S Sc S Sc S Sc S Sc S Sc S Sc S Sc S Sc S Sc S Sc S Sc S Sc S Sc S Sc S Sc S Sc S Sc S Sc S Sc S Sc S Sc S Sc S Sc S Sc S Sc S", "substrate_atoms": 112, "positions_from_the_learned_potential_A": [[4.33, 10.2, 7.09], [1.54, 7.04, 7.14], [2.51, 6.18, 9.05], [3.22, 11.06, 9.14], [5.73, 8.53, 8.46], [1.35, 4.26, 10.01], [4.47, 1.53, 10.14], [4.18, 7.36, 10.29], [1.33, 9.95, 10.39], [5.71, 0.02, 11.67], [5.69, 5.77, 11.66], [2.84, 2.9, 11.66], [4.2, 10.03, 12.89], [1.62, 7.29, 13.01], [1.23, 1.52, 13.16], [4.35, 4.26, 13.28], [2.85, 5.77, 14.51], [2.85, 0.0, 14.51], [5.7, 8.66, 14.51], [1.35, 4.26, 15.74], [4.48, 1.52, 15.86], [4.08, 7.29, 16.01], [1.5, 10.03, 16.13], [5.7, 0.0, 17.36], [5.7, 5.77, 17.36], [2.85, 2.89, 17.36], [4.2, 10.03, 18.59], [1.62, 7.29, 18.71], [1.23, 1.52, 18.86], [4.35, 4.26, 18.99], [2.85, 5.77, 20.21], [2.85, 0.0, 20.21], [5.7, 8.66, 20.21], [1.35, 4.26, 21.44], [4.48, 1.52, 21.56], [4.08, 7.29, 21.72], [1.5, 10.03, 21.84], [5.7, 0.0, 23.07], [5.7, 5.77, 23.07], [2.85, 2.89, 23.07], [4.2, 10.03, 24.3], [1.62, 7.29, 24.42], [1.21, 1.51, 24.59], [4.35, 4.28, 24.69], [2.86, 5.78, 25.95], [2.75, 11.4, 25.84], [5.64, 8.57, 25.95], [1.14, 4.46, 27.08], [4.41, 1.43, 27.09], [4.12, 7.24, 27.55], [1.4, 10.0, 27.59], [0.01, 0.27, 28.19], [0.81, 6.59, 29.03], [2.58, 2.77, 28.26], [1.09, 1.28, 30.05], [3.68, 4.08, 30.13], [10.03, 10.2, 7.09], [7.24, 7.04, 7.14], [8.22, 6.18, 9.05], [8.92, 11.06, 9.14], [0.02, 8.53, 8.46], [7.06, 4.26, 10.01], [10.17, 1.53, 10.14], [9.88, 7.36, 10.29], [7.03, 9.95, 10.39], [0.01, 0.02, 11.67], [11.39, 5.77, 11.66], [8.54, 2.9, 11.66], [9.91, 10.03, 12.89], [7.33, 7.29, 13.01], [6.93, 1.52, 13.16], [10.06, 4.26, 13.28], [8.56, 5.77, 14.51], [8.56, 0.0, 14.51], [11.41, 8.66, 14.51], [7.05, 4.26, 15.74], [10.18, 1.52, 15.86], [9.79, 7.29, 16.01], [7.21, 10.03, 16.13], [11.41, 0.0, 17.36], [11.41, 5.77, 17.36], [8.56, 2.89, 17.36], [9.91, 10.03, 18.59], [7.33, 7.29, 18.71], [6.93, 1.52, 18.86], [10.06, 4.26, 18.99], [8.56, 5.77, 20.21], [8.56, 0.0, 20.21], [11.41, 8.66, 20.21], [7.05, 4.26, 21.44], [10.18, 1.52, 21.56], [9.79, 7.29, 21.72], [7.21, 10.03, 21.84], [11.41, 0.0, 23.07], [11.41, 5.77, 23.07], [8.56, 2.89, 23.07], [9.91, 10.03, 24.3], [7.33, 7.29, 24.42], [6.89, 1.53, 24.56], [9.99, 4.32, 24.69], [8.57, 5.88, 26.0], [8.45, 11.47, 25.83], [11.33, 8.56, 25.9], [6.98, 4.6, 27.38], [9.96, 1.66, 27.06], [9.86, 7.3, 27.53], [7.2, 10.02, 27.63], [6.07, 0.39, 28.44], [5.88, 6.12, 29.42], [8.66, 3.25, 28.7], [7.06, 1.76, 30.17], [10.35, 4.61, 30.16], [3.96, 10.86, 42.98], [2.82, 1.62, 43.31], [2.82, 1.62, 40.6], [3.96, 10.86, 40.51], [3.96, 10.85, 37.97], [2.82, 1.62, 37.97], [2.82, 1.63, 35.39], [3.92, 10.85, 35.42], [3.89, 10.85, 32.95], [2.84, 1.72, 32.81], [5.1, 2.78, 42.98], [3.96, 5.09, 43.31], [3.96, 5.09, 40.6], [5.1, 2.78, 40.51], [5.1, 2.77, 37.97], [3.96, 5.08, 37.97], [3.97, 5.09, 35.42], [5.1, 2.77, 35.34], [5.07, 2.84, 32.06], [4.01, 5.11, 32.92], [6.24, 6.24, 42.98], [5.1, 8.55, 43.31], [5.1, 8.55, 40.6], [6.24, 6.24, 40.51], [6.24, 6.24, 37.97], [5.1, 8.55, 37.97], [5.1, 8.57, 35.32], [6.26, 6.25, 35.33], [6.23, 6.3, 32.7], [5.08, 8.59, 32.62], [0.54, 0.47, 42.98], [10.8, 2.78, 43.31], [10.8, 2.78, 40.6], [0.53, 0.47, 40.51], [0.54, 0.46, 37.97], [10.8, 2.77, 37.97], [10.81, 2.76, 35.42], [0.53, 0.45, 35.32], [0.58, 0.43, 32.71], [10.76, 2.69, 32.88], [1.68, 3.93, 42.98], [0.54, 6.24, 43.31], [0.54, 6.24, 40.6], [1.68, 3.93, 40.51], [1.68, 3.93, 37.97], [0.54, 6.24, 37.97], [0.55, 6.24, 35.34], [1.68, 3.92, 35.37], [1.24, 3.65, 31.41], [0.6, 6.12, 32.72], [2.82, 7.4, 42.98], [1.68, 9.7, 43.31], [1.68, 9.7, 40.6], [2.82, 7.4, 40.51], [2.82, 7.39, 37.97], [1.68, 9.7, 37.97], [1.66, 9.68, 35.29], [2.82, 7.39, 35.39], [2.82, 7.38, 32.89], [1.67, 9.66, 32.57], [8.52, 1.62, 42.98], [7.38, 3.93, 43.31], [7.38, 3.93, 40.6], [8.52, 1.62, 40.51], [8.52, 1.62, 37.97], [7.38, 3.93, 37.97], [7.38, 3.93, 35.38], [8.5, 1.6, 35.32], [8.4, 1.54, 32.7], [7.34, 3.93, 32.76], [9.66, 5.09, 42.98], [8.52, 7.4, 43.31], [8.52, 7.39, 40.6], [9.66, 5.09, 40.51], [9.66, 5.08, 37.97], [8.52, 7.39, 37.97], [8.55, 7.42, 35.31], [9.66, 5.07, 35.33], [9.68, 5.06, 32.7], [8.54, 7.4, 32.61], [10.8, 8.55, 42.98], [9.66, 10.86, 43.31], [9.66, 10.86, 40.6], [10.8, 8.55, 40.51], [10.8, 8.55, 37.97], [9.66, 10.85, 37.97], [9.65, 10.82, 35.29], [10.81, 8.53, 35.38], [10.83, 8.5, 32.89], [9.66, 10.83, 32.58], [7.38, 9.71, 42.98], [6.24, 0.47, 43.31], [6.24, 0.47, 40.6], [7.38, 9.7, 40.51], [7.38, 9.7, 37.97], [6.24, 0.46, 37.97], [6.22, 0.42, 35.4], [7.38, 9.69, 35.41], [7.37, 9.7, 32.94], [6.11, 0.45, 32.83]], "relaxed_positions_A": [[4.33, 10.2, 7.09], [1.54, 7.04, 7.14], [2.51, 6.18, 9.05], [3.22, 11.06, 9.14], [5.73, 8.53, 8.46], [1.35, 4.26, 10.01], [4.47, 1.53, 10.14], [4.18, 7.36, 10.29], [1.33, 9.95, 10.39], [5.71, 0.02, 11.67], [5.69, 5.77, 11.66], [2.84, 2.9, 11.66], [4.2, 10.03, 12.89], [1.62, 7.29, 13.01], [1.23, 1.52, 13.16], [4.35, 4.26, 13.28], [2.85, 5.77, 14.51], [2.85, 0.0, 14.51], [5.7, 8.66, 14.51], [1.35, 4.26, 15.74], [4.48, 1.52, 15.86], [4.08, 7.29, 16.01], [1.5, 10.03, 16.13], [5.7, 0.0, 17.36], [5.7, 5.77, 17.36], [2.85, 2.89, 17.36], [4.2, 10.03, 18.59], [1.62, 7.29, 18.71], [1.23, 1.52, 18.86], [4.35, 4.26, 18.99], [2.85, 5.77, 20.21], [2.85, 0.0, 20.21], [5.7, 8.66, 20.21], [1.35, 4.26, 21.44], [4.48, 1.52, 21.56], [4.08, 7.29, 21.72], [1.5, 10.03, 21.84], [5.7, 0.0, 23.07], [5.7, 5.77, 23.07], [2.85, 2.89, 23.07], [4.2, 10.03, 24.3], [1.62, 7.29, 24.42], [1.21, 1.52, 24.57], [4.36, 4.27, 24.69], [2.88, 5.77, 25.97], [2.76, 11.42, 25.84], [5.65, 8.57, 25.96], [1.16, 4.46, 27.06], [4.41, 1.48, 27.05], [4.12, 7.25, 27.55], [1.4, 10.02, 27.57], [0.02, 0.31, 28.21], [0.81, 6.55, 29.01], [2.57, 2.76, 28.29], [1.14, 1.27, 30.07], [3.72, 4.08, 30.11], [10.03, 10.2, 7.09], [7.24, 7.04, 7.14], [8.22, 6.18, 9.05], [8.92, 11.06, 9.14], [0.02, 8.53, 8.46], [7.06, 4.26, 10.01], [10.17, 1.53, 10.14], [9.88, 7.36, 10.29], [7.03, 9.95, 10.39], [0.01, 0.02, 11.67], [11.39, 5.77, 11.66], [8.54, 2.9, 11.66], [9.91, 10.03, 12.89], [7.33, 7.29, 13.01], [6.93, 1.52, 13.16], [10.06, 4.26, 13.28], [8.56, 5.77, 14.51], [8.56, 0.0, 14.51], [11.41, 8.66, 14.51], [7.05, 4.26, 15.74], [10.18, 1.52, 15.86], [9.79, 7.29, 16.01], [7.21, 10.03, 16.13], [11.41, 0.0, 17.36], [11.41, 5.77, 17.36], [8.56, 2.89, 17.36], [9.91, 10.03, 18.59], [7.33, 7.29, 18.71], [6.93, 1.52, 18.86], [10.06, 4.26, 18.99], [8.56, 5.77, 20.21], [8.56, 0.0, 20.21], [11.41, 8.66, 20.21], [7.05, 4.26, 21.44], [10.18, 1.52, 21.56], [9.79, 7.29, 21.72], [7.21, 10.03, 21.84], [11.41, 0.0, 23.07], [11.41, 5.77, 23.07], [8.56, 2.89, 23.07], [9.91, 10.03, 24.3], [7.33, 7.29, 24.42], [6.89, 1.53, 24.56], [9.99, 4.32, 24.68], [8.55, 5.87, 26.03], [8.47, 11.49, 25.84], [11.33, 8.56, 25.91], [6.98, 4.58, 27.39], [9.97, 1.69, 27.05], [9.85, 7.3, 27.52], [7.18, 10.04, 27.62], [6.09, 0.46, 28.4], [5.88, 6.09, 29.45], [8.71, 3.27, 28.74], [7.09, 1.76, 30.16], [10.42, 4.61, 30.17], [3.95, 10.84, 43.01], [2.81, 1.6, 43.34], [2.81, 1.6, 40.64], [3.95, 10.84, 40.54], [3.95, 10.84, 38.0], [2.81, 1.6, 38.0], [2.8, 1.6, 35.39], [3.93, 10.83, 35.45], [3.88, 10.84, 32.96], [2.84, 1.72, 32.82], [5.09, 2.76, 43.01], [3.95, 5.07, 43.34], [3.95, 5.07, 40.64], [5.09, 2.76, 40.54], [5.09, 2.75, 38.0], [3.95, 5.06, 38.0], [3.95, 5.08, 35.43], [5.09, 2.76, 35.38], [5.09, 2.82, 32.09], [3.96, 5.08, 32.94], [6.23, 6.22, 43.01], [5.09, 8.53, 43.34], [5.09, 8.53, 40.64], [6.23, 6.22, 40.54], [6.23, 6.22, 38.0], [5.09, 8.53, 38.0], [5.07, 8.54, 35.3], [6.24, 6.24, 35.38], [6.23, 6.27, 32.76], [5.07, 8.56, 32.61], [0.53, 0.45, 43.01], [10.79, 2.76, 43.34], [10.79, 2.76, 40.64], [0.52, 0.45, 40.54], [0.52, 0.44, 38.0], [10.79, 2.75, 38.0], [10.79, 2.75, 35.42], [0.52, 0.43, 35.37], [0.56, 0.43, 32.77], [10.75, 2.69, 32.87], [1.67, 3.91, 43.01], [0.52, 6.22, 43.34], [0.53, 6.22, 40.64], [1.66, 3.91, 40.54], [1.67, 3.91, 38.0], [0.52, 6.22, 38.0], [0.53, 6.21, 35.34], [1.67, 3.91, 35.42], [1.34, 3.65, 31.53], [0.61, 6.12, 32.72], [2.81, 7.38, 43.01], [1.67, 9.69, 43.34], [1.67, 9.69, 40.64], [2.8, 7.38, 40.54], [2.81, 7.37, 38.0], [1.67, 9.68, 38.0], [1.67, 9.68, 35.29], [2.8, 7.38, 35.43], [2.81, 7.37, 32.92], [1.66, 9.66, 32.59], [8.51, 1.6, 43.01], [7.37, 3.91, 43.34], [7.37, 3.91, 40.64], [8.51, 1.6, 40.54], [8.51, 1.6, 38.0], [7.37, 3.91, 38.0], [7.38, 3.92, 35.37], [8.5, 1.59, 35.37], [8.39, 1.53, 32.77], [7.34, 3.93, 32.75], [9.65, 5.07, 43.01], [8.51, 7.38, 43.34], [8.51, 7.38, 40.64], [9.65, 5.07, 40.54], [9.65, 5.06, 38.0], [8.51, 7.37, 38.0], [8.52, 7.37, 35.3], [9.65, 5.06, 35.37], [9.69, 5.05, 32.74], [8.54, 7.38, 32.61], [10.79, 8.53, 43.01], [9.65, 10.84, 43.34], [9.65, 10.84, 40.64], [10.79, 8.53, 40.54], [10.79, 8.53, 38.0], [9.65, 10.84, 38.0], [9.66, 10.83, 35.28], [10.8, 8.52, 35.41], [10.8, 8.5, 32.9], [9.64, 10.82, 32.58], [7.37, 9.69, 43.01], [6.23, 0.45, 43.34], [6.23, 0.45, 40.64], [7.37, 9.69, 40.54], [7.37, 9.68, 38.0], [6.23, 0.44, 38.0], [6.21, 0.43, 35.39], [7.37, 9.67, 35.42], [7.38, 9.67, 32.93], [6.11, 0.43, 32.83]], "largest_force_eV_per_A": 0.027}, "notes_on_the_results": {"known_limit": "Against measurements of liquid metals on crystals with a gap, this method's works of separation did worse than predicting no change. They are those of ideal, clean faces, and can be many times the measured ones, above all on diamond, SiC and nitrides. Our DFT code often warns that a k-mesh, which is shifted off Γ, lacks the crystal's symmetry. For 107 bulk crystals with that warning, the HSE06 gaps were within 0.1 eV of VASP's. Its effect on the slabs is untested. ", "warnings": ["ZnIn₂Se₄'s bare levels, and so the dipole, are those of its partly filled plane, and may be far from a real surface's. So may the line-up, where the crystals hardly bond.", "The Fermi level has reached r²SCAN's own conduction band, whose carriers hold it back, so the barriers are less sure. The edges are read just behind the relaxed atoms.", "The joined cell has rearranged, moving an atom of Sc in ScS by 1.3 Å, and another search could end elsewhere."]}, "run_times": ["structure search with the learned potential PET-MAD and D3 (212 atoms): 273 s on 16 vCPUs (AMD EPYC).", "r²SCAN+rVV10 potentials and edges of a bulk crystal in our DFT code (7 atoms): 6 s on 16 vCPUs (AMD EPYC).", "HSE06 band edges of a bulk crystal in our DFT code (7 atoms): 12 s on 16 vCPUs (AMD EPYC).", "r²SCAN+rVV10 relaxation of a slab in our DFT code, 3 runs (100 to 212 atoms): 100 to 1,042 s each on 16 vCPUs (AMD EPYC, Intel Xeon).", "r²SCAN+rVV10 single point of a slab in our DFT code (212 atoms): 352 s on 60 vCPUs (AMD EPYC).", "r²SCAN+rVV10 single point of a slab in our DFT code, 2 runs (100 to 112 atoms): 117 to 307 s each on 16 vCPUs (AMD EPYC, Intel Xeon)."]}